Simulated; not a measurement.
{"material": "F-43m ZnTe(110) on R-3c LaAlO₃(11-20)", "family": "junctions of semiconductors and insulators", "design": {"substrate": "LaAlO3", "film": "ZnTe", "fit": 1}, "method": "One abrupt interface between two stoichiometric slabs in vacuum, at 0 K, with the film strained to the substrate. Indices are on the axes of each space group's standard setting. Each crystal was relaxed beforehand in r²SCAN+rVV10 in VASP. The learned potential PET-MAD ranked its faces and endings, and with D3 chose the arrangement, and but for magnetic metals and some other magnets set the film's thinning and inner displacements and each slab's far face, which DFT holds as they are. r²SCAN+rVV10 in our DFT code (PAW, 480 eV, dipole correction) relaxed up to 6 Å on each side of the interface, and the same atoms of each slab alone, for up to three pairs of endings. The values are those of the pair with the highest work of separation less the cost of its two cuts, which is the potential's less what the bare slabs gain in DFT. Band edges are those of the unstrained bulk crystals in HSE06, plus any spin–orbit shift from r²SCAN in VASP, lined up by the atoms' potentials in each slab's middle, and followed to the interface along any field there.", "check_against_measurements": {"summary": "The valence offsets were compared with published measurements on 103 pairs, whatever face was measured, and the conduction offsets on 40, many of them derived from measured gaps. They were 0.91 and 0.93 eV off (root mean square). Half of the valence offsets were within 0.38 eV, but 19 missed by over 1 eV, and the worst by 3.9 eV. Sorted afterwards, those with a face that is said to be made neutral by a partly filled plane, or with a warning of a field, did no better than predicting no change, and those with a gap of over 6 eV were about 1.2 eV off. The work and the dipole are unchecked. About a fifth of the library was added after this comparison: most of its magnets, ordered alloys and semimetals, every crystal of over 24 atoms, and those with Pr, Nd or a noble gas.", "properties": {"valence offset": {"bar": "missed, with a mean error in a change of 0.92 eV, against a bar of 0.35 and 1.76 for predicting no change", "least_change_taken_as_resolved": "0.95 eV"}, "conduction offset": {"bar": "missed, with a mean error in a change of 0.70 eV, against a bar of 0.35 and 1.42 for predicting no change", "least_change_taken_as_resolved": "0.95 eV"}}}, "known_limit": "Our DFT code often warns that a k-mesh, which is shifted off Γ, lacks the crystal's symmetry. For 107 bulk crystals with that warning, the HSE06 gaps were within 0.1 eV of VASP's. Its effect on the slabs is untested.", "warnings": ["Nothing tests how far the two crystals would react in time, or whether this interface could be grown. Other faces, endings or oxygen contents can give very different values."], "caution": "Some of these results are doubtful; see the notes after them.", "substrate": {"formula": "LaAlO3", "space_group": "R-3c", "lattice_lengths_A": [5.35, 5.35, 13.066], "face": "(11-20)", "cells_in_the_ending": 1, "outer_planes_before_relaxing": "O₂, La₂Al₂O at 1.2 Å, O at 1.4 Å, O₄ at 2.6 Å (the cut goes through a plane of O₄, and leaves it partly filled, with O₂)", "on_the_relaxed_bare_face": "each element's outermost atom lies at a depth of 0.0 Å for O, 0.9 Å for La and 1.1 Å for Al", "hse06_gap_eV": 5.24, "r2scan_rvv10_gap_without_spin_orbit_coupling_eV": 4.34, "spin_orbit_coupling_included": true, "bare_ionisation_energy_eV": 7.54, "bare_electron_affinity_eV": 2.3}, "film": {"formula": "ZnTe", "space_group": "F-43m", "lattice_lengths_A": [6.085, 6.085, 6.085], "face": "(110)", "cells_in_the_ending": 1, "outer_planes_before_relaxing": "ZnTe, ZnTe at 2.2 Å", "on_the_relaxed_bare_face": "each element's outermost atom lies at a depth of 0.0 Å for Te and 0.7 Å for Zn", "note": "The lattice lengths are the unstrained crystal's, and the bare levels the strained film's.", "hse06_gap_eV": 2.03, "r2scan_rvv10_gap_without_spin_orbit_coupling_eV": 1.83, "spin_orbit_coupling_included": true, "bare_ionisation_energy_eV": 5.38, "bare_electron_affinity_eV": 3.34}, "fit": "3 cells of ZnTe(110) on 2 of LaAlO₃(11-20), with [1-1-2] along [2-201], in 80.7 Å² and 194 atoms; the film is strained by +1.5% and +1.2% in the plane and −0.8% along its normal", "values": {"valence_offset_eV": 3.06, "conduction_offset_eV": -0.15, "work_of_separation_J_per_m2": 0.69, "shortest_distance_across_A": 1.97, "interface_dipole_eV": 0.9, "alignment": "between types I and II, as the two conduction edges are nearly level"}, "standard_errors": {}, "definitions": {"valence_offset_eV": "The film's valence edge less the substrate's.", "conduction_offset_eV": "The film's conduction edge less the substrate's.", "work_of_separation_J_per_m2": "The energy to part the interface into two relaxed slabs, with the film still strained.", "shortest_distance_across_A": "The shortest distance between an atom of the substrate and one of the film.", "interface_dipole_eV": "How far joining raises the film's levels against the substrate's, from where a common vacuum level puts them."}, "search": ["the learned potential PET-MAD, with D3's dispersion, relaxed 32 placings of 3 pairs of endings, and has a work of separation of 0.79 J/m² for this one", "LaAlO₃ ends, before relaxing and in one cell of its face, in O₂, La₂Al₂O at 1.2 Å, O at 1.4 Å, O₄ at 2.6 Å (the cut goes through a plane of O₄, and leaves it partly filled, with O₂)", "ZnTe ends, before relaxing and in one cell of its face, in ZnTe, ZnTe at 2.2 Å"], "other_endings": ["in the same DFT with LaAlO₃ ending in O₂, La₂Al₂O at 1.4 Å, O at 1.6 Å, O₄ at 2.8 Å (the cut goes through a plane of O₄, and leaves it partly filled, with O₂), which ranks 0.09 J/m² behind: valence offset +3.10 eV, conduction offset −0.11 eV, dipole +0.84 eV and work of separation 0.71 J/m², with a bare ionisation energy of 7.64 eV for LaAlO₃ and Zn–O nearest across (its joined cell's furthest atom, of Zn, moved 0.67 Å)", "in the same DFT with LaAlO₃ ending in O₂, La₂Al₂O at 1.4 Å, O at 1.6 Å, O₄ at 2.8 Å (the cut goes through a plane of O₄, and leaves it partly filled, with O₂), which ranks 0.37 J/m² behind: valence offset +2.57 eV, conduction offset −0.64 eV, dipole +0.51 eV and work of separation 0.48 J/m², with a bare ionisation energy of 7.44 eV for LaAlO₃ and Zn–O nearest across (its joined cell's furthest atom, of Zn, moved 0.82 Å)"], "bonding": "shortest distance across 1.97 Å (Zn–O, the film's atom first); contacts within 1.17 times their covalent radii and 0.7 Å of both atoms' shortest: Zn–O 3.7 per nm² at 1.97–2.00 Å, Te–La 5.0 per nm² at 3.25–3.64 Å", "structure": {"cell_A": [[-0.02, 7.558, 0.0], [-10.679, 0.0, 0.0], [0.0, 0.0, 50.4]], "symbols": "O O O La La Al Al O O O O O O La La Al Al O O O O O O La La Al Al O O O O O O La La Al Al O O O O O O La La Al Al O O O O O O La La Al Al O O O O O O La La Al Al O O O O O O La La Al Al O O O O O O La La Al Al O O O O O O La La Al Al O O O O O O La La Al Al O O O O O O La La Al Al O O O O O O La La Al Al O O O O O O La La Al Al O O O Zn Te Zn Te Zn Te Zn Te Zn Te Zn Te Zn Te Zn Te Zn Te Zn Te Zn Te Zn Te Zn Te Zn Te Zn Te Zn Te Zn Te Zn Te Zn Te Zn Te Zn Te Zn Te Zn Te Zn Te Zn Te Zn Te Zn Te", "substrate_atoms": 140, "positions_from_the_learned_potential_A": [[-3.68, 3.76, 6.64], [-1.68, 0.02, 6.64], [-10.69, 5.67, 7.55], [-2.69, 5.67, 7.57], [-2.68, 1.89, 7.61], [-0.23, 7.54, 7.73], [-10.48, 3.8, 7.73], [-10.68, 1.89, 7.67], [-1.45, 3.82, 8.74], [-3.92, 7.51, 8.75], [-1.21, 7.5, 9.24], [-4.16, 3.83, 9.24], [-2.67, 1.89, 10.23], [-10.68, 1.89, 10.33], [-10.69, 5.67, 10.35], [-2.68, 3.77, 10.33], [-2.67, 0.01, 10.33], [-2.69, 5.67, 10.42], [-4.12, 0.08, 11.55], [-1.23, 3.7, 11.54], [-3.88, 3.69, 11.81], [-1.47, 0.09, 11.81], [-0.02, 5.67, 12.86], [-2.68, 5.67, 13.01], [-2.67, 1.89, 13.01], [-0.02, 7.56, 13.01], [-0.01, 3.78, 13.01], [-0.01, 1.89, 13.16], [-1.42, 3.89, 14.27], [-3.95, 7.45, 14.27], [-1.28, 7.45, 14.42], [-4.09, 3.89, 14.42], [-2.67, 1.89, 15.53], [-0.01, 1.89, 15.68], [-0.02, 5.67, 15.68], [-2.68, 3.78, 15.68], [-2.69, 7.56, 15.68], [-2.68, 5.67, 15.83], [-4.08, 0.11, 16.94], [-1.27, 3.67, 16.94], [-3.94, 3.67, 17.09], [-1.41, 0.11, 17.09], [-0.02, 5.67, 18.21], [-2.68, 5.67, 18.36], [-2.67, 1.89, 18.36], [-0.02, 7.56, 18.36], [-0.01, 3.78, 18.36], [-0.01, 1.89, 18.51], [-1.47, 3.85, 19.54], [-3.91, 7.48, 19.56], [-1.25, 7.49, 19.81], [-4.13, 3.85, 19.8], [-2.69, 1.89, 20.96], [-10.67, 1.87, 21.01], [-0.03, 5.66, 21.03], [-2.66, 3.8, 21.0], [-2.7, 7.54, 21.01], [-2.67, 5.67, 21.08], [-4.18, 0.03, 22.12], [-1.15, 3.7, 22.09], [-3.89, 3.81, 22.54], [-1.46, 0.01, 22.55], [-0.08, 5.64, 23.59], [-2.69, 5.66, 23.77], [-2.66, 1.93, 23.62], [-5.19, 0.06, 23.65], [-0.18, 3.73, 23.67], [-5.3, 1.95, 23.65], [-1.73, 3.71, 24.62], [-3.69, 0.14, 24.7], [-9.02, 3.76, 6.64], [-7.02, 0.02, 6.64], [-5.35, 5.67, 7.55], [-8.03, 5.67, 7.57], [-8.02, 1.89, 7.61], [-5.57, 7.54, 7.73], [-5.14, 3.8, 7.73], [-5.34, 1.89, 7.67], [-6.79, 3.82, 8.74], [-9.26, 7.51, 8.75], [-6.55, 7.5, 9.24], [-9.5, 3.83, 9.24], [-8.01, 1.89, 10.23], [-5.34, 1.89, 10.33], [-5.35, 5.67, 10.35], [-8.02, 3.77, 10.33], [-8.01, 0.01, 10.33], [-8.03, 5.67, 10.42], [-9.46, 0.08, 11.55], [-6.57, 3.7, 11.54], [-9.22, 3.69, 11.81], [-6.81, 0.09, 11.81], [-5.35, 5.67, 12.86], [-8.02, 5.67, 13.01], [-8.01, 1.89, 13.01], [-5.36, 7.56, 13.01], [-5.35, 3.78, 13.01], [-5.34, 1.89, 13.16], [-6.76, 3.89, 14.27], [-9.29, 7.45, 14.27], [-6.62, 7.45, 14.42], [-9.43, 3.89, 14.42], [-8.01, 1.89, 15.53], [-5.34, 1.89, 15.68], [-5.35, 5.67, 15.68], [-8.02, 3.78, 15.68], [-8.03, 7.56, 15.68], [-8.02, 5.67, 15.83], [-9.42, 0.11, 16.94], [-6.61, 3.67, 16.94], [-9.28, 3.67, 17.09], [-6.75, 0.11, 17.09], [-5.35, 5.67, 18.21], [-8.02, 5.67, 18.36], [-8.01, 1.89, 18.36], [-5.36, 7.56, 18.36], [-5.35, 3.78, 18.36], [-5.34, 1.89, 18.51], [-6.81, 3.86, 19.57], [-9.25, 7.48, 19.59], [-6.59, 7.48, 19.85], [-9.47, 3.85, 19.84], [-8.01, 1.89, 20.99], [-5.35, 1.9, 21.01], [-5.34, 5.67, 21.02], [-8.02, 3.79, 21.06], [-8.03, 7.55, 21.06], [-8.03, 5.67, 21.17], [-9.44, 0.03, 22.22], [-6.55, 3.78, 22.15], [-9.18, 3.73, 22.69], [-6.84, 0.04, 22.72], [-5.32, 5.69, 23.7], [-8.03, 5.66, 23.8], [-8.08, 1.87, 23.88], [-10.6, 7.53, 23.6], [-5.48, 3.79, 23.57], [-0.01, 1.83, 23.71], [-6.82, 3.82, 24.78], [-9.39, 7.38, 24.95], [-7.17, 3.13, 43.05], [-6.09, 0.89, 43.76], [-6.91, 7.3, 41.53], [-6.0, 4.8, 41.45], [-3.34, 0.99, 39.31], [-6.0, 1.0, 39.35], [-6.9, 7.29, 37.21], [-6.0, 4.79, 37.21], [-6.89, 3.51, 35.07], [-5.99, 1.01, 35.07], [-6.9, 7.29, 32.94], [-6.0, 4.79, 32.94], [-6.91, 3.5, 30.8], [-5.95, 1.01, 30.83], [-6.94, 7.2, 28.81], [-5.93, 4.74, 28.66], [-6.97, 3.36, 26.69], [-6.29, 0.75, 26.55], [-0.06, 5.65, 43.05], [-9.65, 3.41, 43.76], [-10.45, 2.26, 41.53], [-9.57, 7.32, 41.45], [-6.9, 3.5, 39.31], [-9.57, 3.52, 39.35], [-10.45, 2.25, 37.21], [-9.56, 7.31, 37.21], [-10.46, 6.03, 35.07], [-9.55, 3.53, 35.07], [-10.45, 2.25, 32.94], [-9.56, 7.31, 32.94], [-10.5, 6.05, 30.82], [-9.58, 3.56, 30.77], [-10.53, 2.37, 28.6], [-9.53, 7.47, 28.81], [-10.13, 6.43, 26.53], [-9.59, 3.74, 26.48], [-3.61, 0.61, 43.05], [-2.54, 5.93, 43.76], [-3.34, 4.78, 41.53], [-2.44, 2.28, 41.45], [-10.47, 6.02, 39.31], [-2.45, 6.04, 39.35], [-3.34, 4.77, 37.21], [-2.43, 2.27, 37.21], [-3.33, 0.99, 35.07], [-2.44, 6.05, 35.07], [-3.34, 4.77, 32.94], [-2.43, 2.27, 32.94], [-3.29, 1.01, 30.76], [-2.45, 6.05, 30.87], [-3.27, 4.66, 28.8], [-2.51, 2.18, 28.52], [-3.69, 0.46, 26.67], [-2.09, 6.04, 26.93]], "relaxed_positions_A": [[-3.68, 3.76, 6.64], [-1.68, 0.02, 6.64], [-10.69, 5.67, 7.55], [-2.69, 5.67, 7.57], [-2.68, 1.89, 7.61], [-0.23, 7.54, 7.73], [-10.48, 3.8, 7.73], [-10.68, 1.89, 7.67], [-1.45, 3.82, 8.74], [-3.92, 7.51, 8.75], [-1.21, 7.5, 9.24], [-4.16, 3.83, 9.24], [-2.67, 1.89, 10.23], [-10.68, 1.89, 10.33], [-10.69, 5.67, 10.35], [-2.68, 3.77, 10.33], [-2.67, 0.01, 10.33], [-2.69, 5.67, 10.42], [-4.12, 0.08, 11.55], [-1.23, 3.7, 11.54], [-3.88, 3.69, 11.81], [-1.47, 0.09, 11.81], [-0.02, 5.67, 12.86], [-2.68, 5.67, 13.01], [-2.67, 1.89, 13.01], [-0.02, 7.56, 13.01], [-0.01, 3.78, 13.01], [-0.01, 1.89, 13.16], [-1.42, 3.89, 14.27], [-3.95, 7.45, 14.27], [-1.28, 7.45, 14.42], [-4.09, 3.89, 14.42], [-2.67, 1.89, 15.53], [-0.01, 1.89, 15.68], [-0.02, 5.67, 15.68], [-2.68, 3.78, 15.68], [-2.69, 7.56, 15.68], [-2.68, 5.67, 15.83], [-4.08, 0.11, 16.94], [-1.27, 3.67, 16.94], [-3.94, 3.67, 17.09], [-1.41, 0.11, 17.09], [-0.02, 5.67, 18.21], [-2.68, 5.67, 18.36], [-2.67, 1.89, 18.36], [-0.02, 7.56, 18.36], [-0.01, 3.78, 18.36], [-0.01, 1.89, 18.51], [-1.48, 3.85, 19.54], [-3.9, 7.48, 19.55], [-1.24, 7.49, 19.82], [-4.13, 3.85, 19.82], [-2.69, 1.89, 20.96], [-10.67, 1.87, 21.02], [-0.03, 5.66, 21.04], [-2.66, 3.8, 21.01], [-2.7, 7.54, 21.02], [-2.67, 5.67, 21.09], [-4.18, 0.03, 22.13], [-1.15, 3.7, 22.1], [-3.89, 3.8, 22.56], [-1.46, 0.01, 22.57], [-0.07, 5.64, 23.6], [-2.69, 5.65, 23.78], [-2.65, 1.93, 23.66], [-5.18, 0.06, 23.65], [-0.18, 3.74, 23.69], [-5.31, 1.94, 23.65], [-1.73, 3.72, 24.64], [-3.69, 0.13, 24.72], [-9.02, 3.76, 6.64], [-7.02, 0.02, 6.64], [-5.35, 5.67, 7.55], [-8.03, 5.67, 7.57], [-8.02, 1.89, 7.61], [-5.57, 7.54, 7.73], [-5.14, 3.8, 7.73], [-5.34, 1.89, 7.67], [-6.79, 3.82, 8.74], [-9.26, 7.51, 8.75], [-6.55, 7.5, 9.24], [-9.5, 3.83, 9.24], [-8.01, 1.89, 10.23], [-5.34, 1.89, 10.33], [-5.35, 5.67, 10.35], [-8.02, 3.77, 10.33], [-8.01, 0.01, 10.33], [-8.03, 5.67, 10.42], [-9.46, 0.08, 11.55], [-6.57, 3.7, 11.54], [-9.22, 3.69, 11.81], [-6.81, 0.09, 11.81], [-5.35, 5.67, 12.86], [-8.02, 5.67, 13.01], [-8.01, 1.89, 13.01], [-5.36, 7.56, 13.01], [-5.35, 3.78, 13.01], [-5.34, 1.89, 13.16], [-6.76, 3.89, 14.27], [-9.29, 7.45, 14.27], [-6.62, 7.45, 14.42], [-9.43, 3.89, 14.42], [-8.01, 1.89, 15.53], [-5.34, 1.89, 15.68], [-5.35, 5.67, 15.68], [-8.02, 3.78, 15.68], [-8.03, 7.56, 15.68], [-8.02, 5.67, 15.83], [-9.42, 0.11, 16.94], [-6.61, 3.67, 16.94], [-9.28, 3.67, 17.09], [-6.75, 0.11, 17.09], [-5.35, 5.67, 18.21], [-8.02, 5.67, 18.36], [-8.01, 1.89, 18.36], [-5.36, 7.56, 18.36], [-5.35, 3.78, 18.36], [-5.34, 1.89, 18.51], [-6.82, 3.86, 19.57], [-9.24, 7.48, 19.59], [-6.58, 7.48, 19.85], [-9.47, 3.85, 19.85], [-8.01, 1.89, 20.99], [-5.35, 1.9, 21.02], [-5.34, 5.67, 21.04], [-8.02, 3.79, 21.06], [-8.03, 7.54, 21.07], [-8.03, 5.67, 21.18], [-9.44, 0.03, 22.23], [-6.55, 3.77, 22.16], [-9.19, 3.72, 22.69], [-6.84, 0.04, 22.71], [-5.32, 5.69, 23.69], [-8.03, 5.65, 23.8], [-8.08, 1.86, 23.89], [-10.6, 7.53, 23.61], [-5.48, 3.79, 23.58], [-0.01, 1.83, 23.72], [-6.81, 3.82, 24.8], [-9.36, 7.39, 24.95], [-7.19, 3.14, 43.08], [-6.1, 0.9, 43.79], [-6.92, 7.31, 41.56], [-6.02, 4.81, 41.47], [-3.35, 1.0, 39.34], [-6.01, 1.01, 39.38], [-6.92, 7.3, 37.23], [-6.01, 4.8, 37.23], [-6.91, 3.52, 35.1], [-6.0, 1.02, 35.1], [-6.92, 7.3, 32.96], [-6.01, 4.8, 32.96], [-6.91, 3.51, 30.82], [-5.95, 1.03, 30.87], [-6.95, 7.22, 28.87], [-5.93, 4.76, 28.69], [-6.96, 3.4, 26.72], [-6.3, 0.78, 26.62], [-0.08, 5.66, 43.08], [-9.67, 3.42, 43.79], [-10.47, 2.27, 41.56], [-9.59, 7.33, 41.47], [-6.92, 3.52, 39.34], [-9.58, 3.53, 39.38], [-10.47, 2.26, 37.23], [-9.58, 7.32, 37.23], [-10.48, 6.04, 35.1], [-9.57, 3.54, 35.1], [-10.47, 2.26, 32.96], [-9.58, 7.32, 32.96], [-10.51, 6.06, 30.84], [-9.59, 3.58, 30.8], [-10.55, 2.39, 28.63], [-9.54, 7.48, 28.85], [-10.1, 6.45, 26.54], [-9.58, 3.76, 26.51], [-3.62, 0.62, 43.08], [-2.56, 5.94, 43.79], [-3.36, 4.79, 41.56], [-2.45, 2.29, 41.47], [-10.49, 6.04, 39.34], [-2.47, 6.05, 39.38], [-3.35, 4.78, 37.23], [-2.45, 2.28, 37.23], [-3.34, 1.01, 35.1], [-2.46, 6.06, 35.1], [-3.35, 4.78, 32.96], [-2.45, 2.28, 32.96], [-3.28, 1.03, 30.77], [-2.47, 6.06, 30.89], [-3.26, 4.67, 28.82], [-2.52, 2.19, 28.51], [-3.72, 0.43, 26.7], [-2.07, 6.06, 26.95]], "largest_force_eV_per_A": 0.071}, "notes_on_the_results": {"warnings": ["LaAlO₃'s bare levels, and so the dipole, are those of its partly filled plane, and may be far from a real surface's. So may the line-up, where the crystals hardly bond."]}, "run_times": ["structure search with the learned potential PET-MAD and D3 (194 atoms): 662 s on 16 vCPUs (AMD EPYC).", "r²SCAN+rVV10 potentials and edges of a bulk crystal in our DFT code, 2 runs (2 to 10 atoms): 4 to 9 s each on 16 vCPUs (AMD EPYC, Intel Xeon).", "HSE06 band edges of a bulk crystal in our DFT code, 2 runs (2 to 10 atoms): 6 to 26 s each on 16 vCPUs (AMD EPYC, Intel Xeon).", "r²SCAN+rVV10 relaxation of a slab in our DFT code, 7 runs (54 to 194 atoms): 35 to 848 s each on 16 vCPUs (AMD EPYC, Intel Xeon).", "r²SCAN+rVV10 single point of a slab in our DFT code, 7 runs (54 to 194 atoms): 29 to 307 s each on 16 vCPUs (AMD EPYC, Intel Xeon)."]}